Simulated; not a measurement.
{"material": "amorphous Sr₄₉Si₃₇Sc₁₄ oxide", "family": "silicate, aluminate and oxynitride glasses", "design": {"Al": 0, "Mg": 0, "Sr": 49, "La": 0, "Y": 0, "Sc": 14, "Ta": 0, "Ti": 0, "nitrogen": 0}, "nominal_atomic_percent": {"Sr": 20.08, "Si": 15.16, "Sc": 5.74, "O": 59.02}, "method": "One small cell of this glass, which a learned potential quenched from the melt. r²SCAN in the DFT code relaxed the atoms without spin, in a cell whose volume the potential had set, and HSE06 was run on the result. A gap lies between a cell's highest filled and lowest empty levels at Γ, so tail and defect states count. The formation energy is from the elements' crystals and O₂ and N₂ molecules, with no correction. The quench is many orders of magnitude faster than any real melt's, and the glass has no hydrogen or pores, so a deposited film may be denser or lighter. This composition may crystallise or unmix when it is really melted.", "check_against_measurements": "None of these values has been checked against measurements.", "atoms_in_the_cell": {"O": 49, "Sc": 6, "Si": 12, "Sr": 16}, "shows_crystalline_order": false, "formation_energy_ev_per_atom": -3.257, "r2scan_gap_ev": 4.344, "hse06_gap_ev": 5.393, "relaxation": {"converged": true, "steps": 7, "energy_change_ev": -0.111, "largest_force_left_ev_per_angstrom": 0.047}, "structure_from_the_learned_potential": {"cubic_cell_side_angstrom": 10.765, "positions_angstrom": {"O": [[10.302, 4.058, 5.143], [0.527, 4.98, 2.485], [9.858, 2.373, 0.798], [2.029, 7.119, 3.937], [5.393, 6.852, 1.715], [8.169, 6.042, 2.32], [4.979, 10.261, 2.847], [7.624, 4.233, 7.469], [0.632, 4.29, 8.133], [6.592, 1.787, 8.165], [4.838, 7.501, 9.964], [7.471, 8.487, 3.577], [6.495, 10.27, 5.436], [2.505, 4.136, 4.875], [4.603, 2.026, 1.993], [8.718, 1.933, 6.544], [7.414, 7.9, 9.801], [0.702, 6.404, 6.464], [8.199, 3.28, 3.332], [9.833, 7.16, 3.938], [9.552, 6.387, 8.188], [0.667, 9.773, 3.536], [5.028, 3.429, 4.769], [2.524, 0.606, 2.622], [2.163, 0.21, 5.36], [4.131, 10.702, 0.415], [5.741, 9.504, 8.531], [0.715, 1.52, 8.767], [9.99, 4.978, 0.029], [0.937, 7.641, 0.935], [4.243, 8.002, 6.189], [8.799, 2.598, 9.211], [4.229, 5.336, 6.612], [9.148, 8.49, 1.686], [1.28, 6.56, 9.149], [7.466, 3.421, 0.573], [7.752, 0.741, 0.26], [8.433, 0.271, 3.837], [0.577, 10.242, 10.54], [8.852, 9.119, 5.782], [0.471, 1.627, 3.826], [6.067, 6.381, 5.05], [3.126, 6.159, 0.539], [3.476, 2.94, 7.032], [2.035, 9.99, 8.279], [10.195, 9.906, 8.235], [5.266, 4.922, 10.449], [1.827, 3.735, 0.026], [6.124, 6.882, 7.713]], "Sc": [[0.655, 7.893, 2.828], [1.138, 5.69, 0.53], [9.372, 2.384, 4.603], [0.943, 5.45, 4.615], [9.374, 4.356, 1.906], [0.179, 3.176, 9.836]], "Si": [[7.849, 9.738, 4.686], [4.707, 6.285, 0.368], [0.69, 10.666, 8.963], [1.502, 0.345, 3.913], [7.862, 2.687, 7.736], [3.883, 3.907, 5.787], [4.05, 0.472, 1.939], [0.319, 5.901, 7.978], [5.156, 6.689, 6.352], [6.049, 7.999, 8.939], [8.395, 2.213, 0.047], [8.625, 7.5, 2.867]], "Sr": [[9.98, 0.104, 1.776], [2.308, 3.178, 2.447], [8.469, 5.981, 5.996], [3.179, 4.781, 8.862], [4.419, 7.999, 3.745], [1.151, 2.449, 6.509], [2.658, 8.78, 10.337], [6.191, 1.474, 3.982], [4.16, 10.396, 6.894], [6.575, 9.316, 1.004], [9.915, 8.092, 10.041], [0.535, 8.891, 6.201], [7.885, 10.435, 7.672], [6.182, 4.77, 2.96], [7.742, 5.326, 9.617], [5.41, 2.129, 10.354]]}}, "structure_relaxed_by_dft": {"cubic_cell_side_angstrom": 10.765, "positions_angstrom": {"O": [[10.291, 4.088, 5.167], [0.51, 4.933, 2.472], [9.862, 2.37, 0.774], [2.04, 7.094, 3.896], [5.415, 6.853, 1.69], [8.187, 6.021, 2.308], [4.999, 10.291, 2.858], [7.645, 4.251, 7.442], [0.626, 4.314, 8.138], [6.574, 1.821, 8.176], [4.812, 7.461, 9.933], [7.444, 8.403, 3.605], [6.456, 10.21, 5.437], [2.488, 4.139, 4.905], [4.617, 2.044, 1.983], [8.668, 1.931, 6.514], [7.393, 7.908, 9.793], [0.677, 6.415, 6.465], [8.202, 3.239, 3.329], [9.858, 7.161, 3.901], [9.558, 6.415, 8.229], [0.679, 9.801, 3.529], [5.018, 3.435, 4.776], [2.552, 0.624, 2.627], [2.194, 0.217, 5.351], [4.142, 10.696, 0.433], [5.698, 9.483, 8.519], [0.732, 1.529, 8.772], [10.019, 4.987, 0.029], [0.925, 7.635, 0.956], [4.234, 7.978, 6.179], [8.813, 2.597, 9.186], [4.225, 5.335, 6.621], [9.091, 8.501, 1.668], [1.288, 6.594, 9.146], [7.471, 3.401, 0.545], [7.768, 0.729, 0.222], [8.405, 0.178, 3.836], [0.588, 10.235, 10.533], [8.812, 9.051, 5.811], [0.49, 1.644, 3.85], [6.049, 6.364, 5.039], [3.13, 6.133, 0.564], [3.469, 2.948, 7.052], [2.041, 10.001, 8.275], [10.196, 9.949, 8.226], [5.261, 4.896, 10.447], [1.832, 3.737, 0.012], [6.137, 6.885, 7.691]], "Sc": [[0.676, 7.92, 2.84], [1.137, 5.689, 0.558], [9.391, 2.442, 4.635], [0.951, 5.463, 4.625], [9.382, 4.345, 1.87], [0.198, 3.184, 9.827]], "Si": [[7.816, 9.667, 4.704], [4.71, 6.26, 0.362], [0.701, 10.677, 8.966], [1.519, 0.363, 3.911], [7.851, 2.701, 7.722], [3.879, 3.902, 5.804], [4.082, 0.496, 1.94], [0.319, 5.927, 7.993], [5.152, 6.674, 6.346], [6.03, 7.986, 8.926], [8.407, 2.2, 0.013], [8.626, 7.487, 2.854]], "Sr": [[9.941, 0.111, 1.793], [2.314, 3.173, 2.435], [8.496, 6.081, 6.025], [3.158, 4.813, 8.859], [4.476, 8.024, 3.764], [1.17, 2.46, 6.53], [2.647, 8.769, 10.333], [6.234, 1.46, 4.01], [4.14, 10.342, 6.882], [6.573, 9.324, 1.007], [9.907, 8.122, 10.049], [0.518, 8.917, 6.222], [7.864, 10.436, 7.681], [6.21, 4.775, 3.014], [7.761, 5.31, 9.616], [5.384, 2.191, 10.341]]}}, "run_times": ["a learned potential's quench at 7 K/ps in LAMMPS, 4 melts to a run, 4 runs (398 to 400 atoms): 3,008 to 3,203 s each on 4 vCPUs (AMD EPYC).", "a learned potential's quench of 6 small cells in LAMMPS (78 atoms): 189 s on 4 vCPUs (AMD EPYC).", "r²SCAN relaxation, 6 runs (78 to 83 atoms): 45 to 90 s each on 16 vCPUs (Intel Xeon).", "r²SCAN single point, 6 runs (78 to 83 atoms): 7 to 15 s each on 16 vCPUs (Intel Xeon).", "HSE06 single point, 6 runs (78 to 83 atoms): 20 to 43 s each on 16 vCPUs (AMD EPYC, Intel Xeon)."]}